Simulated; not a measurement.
{"material": "F-43m SiC(110) on P6₃mc BeO(11-20)", "family": "junctions of semiconductors and insulators", "design": {"substrate": "BeO", "film": "SiC", "fit": 1}, "method": "One abrupt interface between two stoichiometric slabs in vacuum, at 0 K, with the film strained to the substrate. Indices are on the axes of each space group's standard setting. Each crystal was relaxed beforehand in r²SCAN+rVV10 in VASP. The learned potential PET-MAD ranked its faces and endings, and with D3 chose the arrangement, and but for magnetic metals and some other magnets set the film's thinning and inner displacements and each slab's far face, which DFT holds as they are. r²SCAN+rVV10 in our DFT code (PAW, 480 eV, dipole correction) relaxed up to 6 Å on each side of the interface, and the same atoms of each slab alone, for up to three pairs of endings. The values are those of the pair with the highest work of separation less the cost of its two cuts, which is the potential's less what the bare slabs gain in DFT. Band edges are those of the unstrained bulk crystals in HSE06, plus any spin–orbit shift from r²SCAN in VASP, lined up by the atoms' potentials in each slab's middle, and followed to the interface along any field there.", "check_against_measurements": {"summary": "The valence offsets were compared with published measurements on 103 pairs, whatever face was measured, and the conduction offsets on 40, many of them derived from measured gaps. They were 0.91 and 0.93 eV off (root mean square). Half of the valence offsets were within 0.38 eV, but 19 missed by over 1 eV, and the worst by 3.9 eV. Sorted afterwards, those with a face that is said to be made neutral by a partly filled plane, or with a warning of a field, did no better than predicting no change, and those with a gap of over 6 eV were about 1.2 eV off. The work and the dipole are unchecked. About a fifth of the library was added after this comparison: most of its magnets, ordered alloys and semimetals, every crystal of over 24 atoms, and those with Pr, Nd or a noble gas.", "properties": {"valence offset": {"bar": "missed, with a mean error in a change of 0.92 eV, against a bar of 0.35 and 1.76 for predicting no change", "least_change_taken_as_resolved": "0.95 eV"}, "conduction offset": {"bar": "missed, with a mean error in a change of 0.70 eV, against a bar of 0.35 and 1.42 for predicting no change", "least_change_taken_as_resolved": "0.95 eV"}}}, "known_limit": "Our DFT code often warns that a k-mesh, which is shifted off Γ, lacks the crystal's symmetry. For 107 bulk crystals with that warning, the HSE06 gaps were within 0.1 eV of VASP's. Its effect on the slabs is untested.", "warnings": ["Nothing tests how far the two crystals would react in time, or whether this interface could be grown. Other faces, endings or oxygen contents can give very different values."], "caution": "Some of these results are doubtful; see the notes after them.", "substrate": {"formula": "BeO", "space_group": "P6_3mc", "lattice_lengths_A": [2.689, 2.689, 4.366], "face": "(11-20)", "cells_in_the_ending": 1, "outer_planes_before_relaxing": "Be₂O₂, Be₂O₂ at 1.3 Å, Be₂O₂ at 2.7 Å", "on_the_relaxed_bare_face": "each element's outermost atom lies at a depth of 0.0 Å for O and 0.2 Å for Be", "hse06_gap_eV": 9.59, "r2scan_rvv10_gap_without_spin_orbit_coupling_eV": 8.51, "spin_orbit_coupling_included": false, "bare_ionisation_energy_eV": 8.56, "bare_electron_affinity_eV": -1.03}, "film": {"formula": "SiC", "space_group": "F-43m", "lattice_lengths_A": [4.35, 4.35, 4.35], "face": "(110)", "cells_in_the_ending": 1, "outer_planes_before_relaxing": "SiC, SiC at 1.5 Å", "on_the_relaxed_bare_face": "each element's outermost atom lies at a depth of 0.0 Å for C and 0.2 Å for Si", "note": "The lattice lengths are the unstrained crystal's, and the bare levels the strained film's.", "hse06_gap_eV": 2.22, "r2scan_rvv10_gap_without_spin_orbit_coupling_eV": 1.68, "spin_orbit_coupling_included": false, "bare_ionisation_energy_eV": 6.76, "bare_electron_affinity_eV": 4.53}, "fit": "3 cells of SiC(110) on 2 of BeO(11-20), with [001] along [0001], in 40.7 Å² and 168 atoms; the film is strained by +0.9% and +0.4% in the plane and +0.0% along its normal", "values": {"valence_offset_eV": 3.23, "conduction_offset_eV": -4.14, "work_of_separation_J_per_m2": 0.75, "shortest_distance_across_A": 1.68, "interface_dipole_eV": 1.43, "alignment": "straddling (type I), with the lower conduction edge in SiC and the higher valence edge in SiC"}, "standard_errors": {}, "definitions": {"valence_offset_eV": "The film's valence edge less the substrate's.", "conduction_offset_eV": "The film's conduction edge less the substrate's.", "work_of_separation_J_per_m2": "The energy to part the interface into two relaxed slabs, with the film still strained.", "shortest_distance_across_A": "The shortest distance between an atom of the substrate and one of the film.", "interface_dipole_eV": "How far joining raises the film's levels against the substrate's, from where a common vacuum level puts them."}, "search": ["the learned potential PET-MAD, with D3's dispersion, relaxed 32 placings, and has a work of separation of 0.85 J/m² for this one", "BeO ends, before relaxing and in one cell of its face, in Be₂O₂, Be₂O₂ at 1.3 Å, Be₂O₂ at 2.7 Å", "SiC ends, before relaxing and in one cell of its face, in SiC, SiC at 1.5 Å"], "other_endings": [], "bonding": "shortest distance across 1.68 Å (Si–O, the film's atom first); contacts within 1.17 times their covalent radii and 0.7 Å of both atoms' shortest: Si–O 4.9 per nm² at 1.68–1.96 Å, C–Be 2.5 per nm² at 1.79 Å", "structure": {"cell_A": [[4.366, 0.0, 0.0], [0.0, 9.314, 0.0], [0.0, 0.0, 48.0]], "symbols": "Be Be O O Be Be O O Be Be O O Be Be O O Be Be O O Be Be O O Be Be O O Be Be O O Be Be O O Be Be O O Be Be O O Be Be O O Be Be O O Be Be O O Be Be O O Be Be O O Be Be O O Be Be O O Be Be O O Be Be O O Be Be O O Be Be O O Be Be O O Be Be O O Si C Si C Si C Si C Si C Si C Si C Si C Si C Si C Si C Si C Si C Si C Si C Si C Si C Si C Si C Si C Si C Si C Si C Si C Si C Si C Si C Si C Si C Si C Si C Si C Si C Si C Si C Si C", "substrate_atoms": 96, "positions_from_the_learned_potential_A": [[4.26, 0.61, 7.38], [2.07, 4.05, 7.39], [2.76, 0.76, 7.2], [0.57, 3.9, 7.2], [0.0, 3.09, 8.47], [2.19, 1.57, 8.47], [2.72, 3.11, 8.5], [0.54, 1.55, 8.5], [4.36, 0.77, 9.87], [2.18, 3.89, 9.87], [2.72, 0.78, 9.86], [0.53, 3.88, 9.86], [4.37, 3.1, 11.2], [2.18, 1.55, 11.2], [2.72, 3.1, 11.2], [0.53, 1.55, 11.2], [4.37, 0.78, 12.54], [2.18, 3.88, 12.54], [2.72, 0.78, 12.54], [0.53, 3.88, 12.54], [4.37, 3.1, 13.88], [2.18, 1.55, 13.88], [2.72, 3.1, 13.88], [0.53, 1.55, 13.88], [4.37, 0.78, 15.23], [2.18, 3.88, 15.23], [2.72, 0.78, 15.23], [0.53, 3.88, 15.23], [4.37, 3.1, 16.57], [2.18, 1.55, 16.57], [2.72, 3.1, 16.57], [0.53, 1.55, 16.57], [0.01, 0.78, 17.88], [2.17, 3.89, 17.88], [2.74, 0.77, 17.9], [0.53, 3.88, 17.94], [4.36, 3.11, 19.3], [2.2, 1.56, 19.2], [2.7, 3.13, 19.32], [0.58, 1.57, 19.18], [0.15, 0.82, 20.54], [2.0, 4.06, 20.39], [2.89, 0.72, 20.49], [0.48, 3.9, 20.68], [0.32, 2.86, 22.35], [2.35, 1.49, 21.68], [3.21, 2.32, 22.64], [0.89, 1.63, 21.65], [4.26, 5.27, 7.38], [2.07, 8.71, 7.39], [2.76, 5.41, 7.2], [0.57, 8.56, 7.2], [0.0, 7.75, 8.47], [2.19, 6.23, 8.47], [2.72, 7.77, 8.5], [0.54, 6.21, 8.5], [4.36, 5.43, 9.87], [2.18, 8.54, 9.87], [2.72, 5.44, 9.86], [0.53, 8.53, 9.86], [4.37, 7.76, 11.2], [2.18, 6.21, 11.2], [2.72, 7.76, 11.2], [0.53, 6.21, 11.2], [4.37, 5.43, 12.54], [2.18, 8.54, 12.54], [2.72, 5.43, 12.54], [0.53, 8.54, 12.54], [4.37, 7.76, 13.88], [2.18, 6.21, 13.88], [2.72, 7.76, 13.88], [0.53, 6.21, 13.88], [4.37, 5.43, 15.23], [2.18, 8.54, 15.23], [2.72, 5.43, 15.23], [0.53, 8.54, 15.23], [4.37, 7.76, 16.57], [2.18, 6.21, 16.57], [2.72, 7.76, 16.57], [0.53, 6.21, 16.57], [4.36, 5.43, 17.9], [2.19, 8.54, 17.9], [2.7, 5.43, 17.95], [0.55, 8.54, 17.92], [0.02, 7.75, 19.22], [2.14, 6.23, 19.26], [2.74, 7.75, 19.3], [0.51, 6.2, 19.23], [4.28, 5.42, 20.62], [2.22, 8.58, 20.59], [2.63, 5.45, 20.72], [0.6, 8.56, 20.59], [4.28, 7.69, 21.7], [1.92, 6.32, 22.05], [2.78, 7.89, 22.14], [0.43, 6.31, 21.77], [0.08, 0.35, 40.57], [3.63, 8.11, 40.8], [2.49, 8.11, 39.34], [1.43, 0.35, 39.3], [0.3, 0.35, 37.73], [3.58, 8.12, 37.76], [2.49, 8.12, 36.22], [1.4, 0.35, 36.22], [0.3, 0.35, 34.68], [3.58, 8.11, 34.68], [2.49, 8.11, 33.14], [1.4, 0.35, 33.14], [0.3, 0.35, 31.61], [3.58, 8.11, 31.61], [2.49, 8.11, 30.07], [1.4, 0.35, 30.07], [0.3, 0.35, 28.53], [3.58, 8.11, 28.52], [2.49, 8.12, 26.95], [1.39, 0.35, 27.0], [0.33, 0.36, 25.4], [3.62, 8.12, 25.37], [2.39, 8.15, 23.92], [1.52, 0.38, 24.03], [0.08, 3.46, 40.57], [3.63, 1.9, 40.8], [2.49, 1.9, 39.34], [1.43, 3.46, 39.3], [0.3, 3.46, 37.73], [3.58, 1.91, 37.76], [2.49, 1.91, 36.22], [1.4, 3.46, 36.22], [0.3, 3.46, 34.68], [3.58, 1.9, 34.68], [2.49, 1.9, 33.14], [1.4, 3.46, 33.14], [0.3, 3.46, 31.61], [3.58, 1.9, 31.61], [2.49, 1.9, 30.07], [1.4, 3.46, 30.07], [0.3, 3.45, 28.54], [3.58, 1.9, 28.55], [2.48, 1.89, 27.02], [1.4, 3.46, 27.02], [0.27, 3.44, 25.5], [3.59, 1.91, 25.5], [2.39, 1.97, 24.06], [1.28, 3.45, 23.94], [0.08, 6.56, 40.57], [3.63, 5.01, 40.8], [2.49, 5.01, 39.34], [1.43, 6.56, 39.3], [0.3, 6.56, 37.73], [3.58, 5.01, 37.76], [2.49, 5.01, 36.22], [1.4, 6.56, 36.22], [0.3, 6.56, 34.68], [3.58, 5.01, 34.68], [2.49, 5.01, 33.14], [1.4, 6.56, 33.14], [0.3, 6.56, 31.61], [3.58, 5.01, 31.61], [2.49, 5.01, 30.07], [1.4, 6.56, 30.07], [0.3, 6.57, 28.53], [3.59, 5.01, 28.55], [2.47, 5.02, 27.05], [1.39, 6.56, 26.98], [0.3, 6.56, 25.41], [3.59, 4.98, 25.5], [2.25, 4.95, 24.26], [1.56, 6.54, 24.03]], "relaxed_positions_A": [[4.26, 0.61, 7.38], [2.07, 4.05, 7.39], [2.76, 0.76, 7.2], [0.57, 3.9, 7.2], [0.0, 3.09, 8.47], [2.19, 1.57, 8.47], [2.72, 3.11, 8.5], [0.54, 1.55, 8.5], [4.36, 0.77, 9.87], [2.18, 3.89, 9.87], [2.72, 0.78, 9.86], [0.53, 3.88, 9.86], [4.37, 3.1, 11.2], [2.18, 1.55, 11.2], [2.72, 3.1, 11.2], [0.53, 1.55, 11.2], [4.37, 0.78, 12.54], [2.18, 3.88, 12.54], [2.72, 0.78, 12.54], [0.53, 3.88, 12.54], [4.37, 3.1, 13.88], [2.18, 1.55, 13.88], [2.72, 3.1, 13.88], [0.53, 1.55, 13.88], [4.37, 0.78, 15.23], [2.18, 3.88, 15.23], [2.72, 0.78, 15.23], [0.53, 3.88, 15.23], [4.37, 3.1, 16.57], [2.18, 1.55, 16.57], [2.72, 3.1, 16.57], [0.53, 1.55, 16.57], [0.01, 0.78, 17.91], [2.17, 3.89, 17.89], [2.73, 0.77, 17.91], [0.53, 3.89, 17.89], [4.37, 3.13, 19.28], [2.2, 1.56, 19.24], [2.71, 3.11, 19.29], [0.57, 1.56, 19.21], [0.13, 0.85, 20.6], [2.02, 4.05, 20.37], [2.85, 0.73, 20.56], [0.52, 3.98, 20.49], [0.28, 2.23, 22.98], [2.31, 1.4, 21.82], [3.18, 1.77, 23.01], [0.86, 1.68, 21.71], [4.26, 5.27, 7.38], [2.07, 8.71, 7.39], [2.76, 5.41, 7.2], [0.57, 8.56, 7.2], [0.0, 7.75, 8.47], [2.19, 6.23, 8.47], [2.72, 7.77, 8.5], [0.54, 6.21, 8.5], [4.36, 5.43, 9.87], [2.18, 8.54, 9.87], [2.72, 5.44, 9.86], [0.53, 8.53, 9.86], [4.37, 7.76, 11.2], [2.18, 6.21, 11.2], [2.72, 7.76, 11.2], [0.53, 6.21, 11.2], [4.37, 5.43, 12.54], [2.18, 8.54, 12.54], [2.72, 5.43, 12.54], [0.53, 8.54, 12.54], [4.37, 7.76, 13.88], [2.18, 6.21, 13.88], [2.72, 7.76, 13.88], [0.53, 6.21, 13.88], [4.37, 5.43, 15.23], [2.18, 8.54, 15.23], [2.72, 5.43, 15.23], [0.53, 8.54, 15.23], [4.37, 7.76, 16.57], [2.18, 6.21, 16.57], [2.72, 7.76, 16.57], [0.53, 6.21, 16.57], [4.36, 5.44, 17.92], [2.19, 8.54, 17.93], [2.71, 5.44, 17.94], [0.54, 8.54, 17.93], [0.02, 7.77, 19.28], [2.15, 6.24, 19.28], [2.72, 7.76, 19.33], [0.52, 6.25, 19.21], [4.32, 5.42, 20.62], [2.19, 8.55, 20.66], [2.67, 5.43, 20.71], [0.58, 8.58, 20.66], [4.31, 7.69, 21.87], [1.98, 6.24, 22.01], [2.77, 7.72, 22.28], [0.5, 6.31, 21.76], [-0.03, -0.07, 40.86], [3.52, 7.69, 41.09], [2.38, 7.69, 39.63], [1.32, -0.07, 39.6], [0.2, -0.07, 38.02], [3.47, 7.7, 38.05], [2.38, 7.7, 36.51], [1.3, -0.07, 36.51], [0.2, -0.07, 34.98], [3.48, 7.69, 34.98], [2.38, 7.69, 33.44], [1.29, -0.07, 33.44], [0.2, -0.07, 31.9], [3.48, 7.69, 31.9], [2.38, 7.69, 30.36], [1.29, -0.07, 30.36], [0.2, -0.08, 28.82], [3.47, 7.69, 28.8], [2.39, 7.7, 27.24], [1.29, -0.07, 27.29], [0.22, -0.07, 25.71], [3.51, 7.71, 25.64], [2.28, 7.77, 24.18], [1.3, -0.04, 24.23], [-0.03, 3.04, 40.86], [3.52, 1.48, 41.09], [2.38, 1.48, 39.63], [1.32, 3.04, 39.6], [0.2, 3.04, 38.02], [3.47, 1.49, 38.05], [2.38, 1.49, 36.51], [1.3, 3.04, 36.51], [0.2, 3.04, 34.98], [3.48, 1.48, 34.98], [2.38, 1.49, 33.44], [1.29, 3.04, 33.44], [0.2, 3.04, 31.9], [3.48, 1.48, 31.9], [2.38, 1.49, 30.36], [1.29, 3.04, 30.36], [0.2, 3.04, 28.84], [3.48, 1.48, 28.85], [2.38, 1.47, 27.33], [1.3, 3.04, 27.32], [0.17, 3.02, 25.81], [3.48, 1.48, 25.82], [2.29, 1.48, 24.4], [1.22, 3.0, 24.29], [-0.03, 6.14, 40.86], [3.52, 4.59, 41.09], [2.38, 4.59, 39.63], [1.32, 6.14, 39.6], [0.2, 6.14, 38.02], [3.47, 4.59, 38.05], [2.38, 4.59, 36.51], [1.3, 6.14, 36.51], [0.2, 6.14, 34.98], [3.48, 4.59, 34.98], [2.38, 4.59, 33.44], [1.29, 6.14, 33.44], [0.2, 6.14, 31.9], [3.48, 4.59, 31.9], [2.38, 4.59, 30.36], [1.29, 6.14, 30.36], [0.2, 6.15, 28.81], [3.48, 4.6, 28.83], [2.36, 4.6, 27.31], [1.28, 6.15, 27.25], [0.2, 6.15, 25.64], [3.49, 4.57, 25.75], [2.15, 4.55, 24.49], [1.44, 6.14, 24.22]], "largest_force_eV_per_A": 0.045}, "notes_on_the_results": {"warnings": ["The joined cell has rearranged, moving an atom of O in BeO by 1.8 Å, and another search could end elsewhere."]}, "run_times": ["structure search with the learned potential PET-MAD and D3 (168 atoms): 434 s on 16 vCPUs (AMD EPYC).", "r²SCAN+rVV10 potentials and edges of a bulk crystal in our DFT code, 2 runs (2 to 4 atoms): 3 to 6 s each on 16 vCPUs (AMD EPYC, Intel Xeon).", "HSE06 band edges of a bulk crystal in our DFT code, 2 runs (2 to 4 atoms): 4 to 8 s each on 16 vCPUs (AMD EPYC, Intel Xeon).", "r²SCAN+rVV10 relaxation of a slab in our DFT code, 4 runs (72 to 168 atoms): 32 to 496 s each on 16 vCPUs (AMD EPYC).", "r²SCAN+rVV10 single point of a slab in our DFT code, 3 runs (72 to 168 atoms): 16 to 140 s each on 16 vCPUs (AMD EPYC, Intel Xeon)."]}